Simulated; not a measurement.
{"series": "Local modes of v_B–H_i in zinc-blende BAs, by charge", "what_changes": "the charge", "about": "These values are gathered from the members' own records, and the series may have further members that aren't given here. A pair of members is compared in the methods that have both. The methods disagree on it if two put it in opposite orders, each by more than any stated margin, and it's otherwise too close to tell if one is within that margin. Signs are counted likewise. A percentage is null where the mean size is within the margin. Agreement between methods doesn't show that they're right.", "quantities": [{"quantity": "the harmonic wavenumber of the highest local vibrational mode of the defect's light atoms and their neighbours, in cm⁻¹", "methods_and_checks": ["Plane-wave PAW DFT in VASP, by finite displacements, in cells of 64 to 224 sites. Each method relaxes the defect itself, on one fixed lattice. A mode counts as local only outside the host's phonon bands, so a defect with none may still vibrate faster than one whose mode lies in a gap between them. Another method's value is for the mode that is highest in r²SCAN, though it may not be that method's own highest. It's r²SCAN's value times their ratio, which may be from a smaller cell or fewer k-points. A small v is a vacancy. For modes of H, r²SCAN passed a check against 43 measured lines, mostly stretches, in Si, Ge, III–V and II–VI compounds and oxides. Taking the anharmonic fundamental where one is given, it was 3.3% off on average and 12% at worst, and its changes between defects in one host were 15% off, with the right sign in all 61 that were over 3%. Ten of those stretches have only a harmonic value, which was 5% too high on average. With the same anharmonic shifts, HSE06 was about 4% off (mostly too high), PBEsol 6% (mostly too low) and RPBE 3%."], "members": [{"member": "-2", "note": "In r²SCAN it lies 176% above the host's phonon bands. The light atom with the largest share is H (99%), which is nearest to As at 1.51 Å. Its form may be metastable in r²SCAN. It's sensitive to the cell's size.", "r²SCAN": 2019.0, "PBEsol": 1823.0, "RPBE": 1928.0}, {"member": "0", "note": "In r²SCAN it lies 192% above the host's phonon bands. The light atom with the largest share is H (99%), which is nearest to As at 1.50 Å.", "r²SCAN": 2134.0, "HSE06": 2157.0, "PBEsol": 1961.0, "RPBE": 2044.0}], "agreement": {"margin": 10.0, "all methods": {"on_each_member's_sign": {"agree": 2, "disagree": 0}, "on_each_pair's_order": {"agree": 1, "disagree": 0}}, "PBEsol against r²SCAN": {"on_each_member's_sign": {"agree": 2, "disagree": 0}, "on_each_pair's_order": {"agree": 1, "disagree": 0}, "mean_difference": -184.0, "mean_absolute_difference_as_percent_of_the_mean_size": 8.9, "mean_absolute_difference_in_changes_between_members_as_percent_of_their_mean_size": 20.0}, "RPBE against r²SCAN": {"on_each_member's_sign": {"agree": 2, "disagree": 0}, "on_each_pair's_order": {"agree": 1, "disagree": 0}, "mean_difference": -90.5, "mean_absolute_difference_as_percent_of_the_mean_size": 4.4, "mean_absolute_difference_in_changes_between_members_as_percent_of_their_mean_size": 0.9}}}]}